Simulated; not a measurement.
{"title": "Diffusion of Cu through TaB₂, as an interstitial", "series": ["Cu in conducting borides, oxides and phosphides, between the sites", "Guests in TaB₂, between the sites"], "method": "Plane-wave PAW DFT in our DFT code, in a neutral periodic cell of the ideal crystal, of fixed size, at 0 K, with no zero-point energy or spin–orbit coupling. The learned potentials PET-MAD-S 1.6 and PET-OMat-S 1.0 proposed starting structures, and give none of the values. r²SCAN relaxed them with quicker settings: a 2×2×2 k-mesh, a smearing of 0.2 eV, coarser grids, larger cores for a host's late metals, and plane waves that fade out around 390 eV. r²SCAN's energies are single points at those structures, on a 6×6×5 mesh (interpolated from a coarser one) with that cutoff at 450 eV and a search for lower electronic and magnetic states, and are extrapolated from a smearing of 0.1 eV to none. PBEsol, RPBE and optB86b-vdW gave single points on the coarse mesh, with spin only where r²SCAN has moments and with those structures stretched to each one's own lattice, and take r²SCAN's correction for the mesh. HSE06 did likewise at r²SCAN's lattice, for r²SCAN's lowest form and highest saddle alone, though a hybrid on so coarse a mesh is unreliable in a conductor. Tantalum has 13 valence electrons.", "search": "As the barrier was high, each potential led a search of its own. In the one that is kept, the potential found 18 forms and tried 68 paths between them. Over both, r²SCAN made 71 relaxations, screened the saddles that could matter by single points, and made 49 climbing-image elastic bands, from bent starts. No saddle's vibrations were calculated. The search lets the guest push out a host atom that stays near, but adds no other defect to the ideal crystal. This is diffusion through the perfect lattice, while in a real film grain boundaries are often much faster.", "definitions": "The migration barrier is the highest saddle of the lowest path found on which the guest can travel without end, over the defect's lowest form. The highest saddle over the guest's own element is the solution energy plus the barrier. The guest comes from face-centred cubic Cu. A relaxation volume is by how much the defect would swell the crystal at a fixed shape (which the bulk modulus also assumes), and directions are on the conventional cell's three axes.", "known_errors": "Interstitials' barriers in compounds haven't been checked against measurements. In tests, a final mesh 1.6 times as dense moved 9 barriers by 0.01 eV on average (0.4% of their size, and 0.03 eV at most), and 21 vacancies' formation energies by 0.03 eV on average (1.4% of their size, and 0.13 eV at most). Cells of twice the size moved 14 barriers by 0.09 eV on average (3.0% of their size, and 0.39 eV at most), and 12 vacancies' formation energies by 0.07 eV on average (2.3% of their size, and 0.29 eV at most). VASP in our DFT code's place moved 7 barriers by 0.01 eV on average (0.3% of their size, and 0.02 eV at most), and 4 vacancies' formation energies by 0.01 eV on average (0.3% of their size, and 0.02 eV at most). The search can miss a lower path or form. Of 53 routes that a test searched again, twice as hard and with other potentials, 4 ended with a saddle or a resting form over 0.1 eV lower, and 2 with one that much higher, by up to 23% of the barrier. ", "host": {"name": "TaB₂", "structure": "AlB₂ type", "space_group": "P6/mmm (191)", "r²SCAN lattice constants, Å": [3.09, 3.09, 3.304], "r²SCAN bulk modulus, GPa": 315, "supercell": "192 sites, at least 12.36 Å from their images", "formation energy, eV per atom": {"r²SCAN": -0.68, "PBEsol": -0.71, "RPBE": -0.63, "optB86b-vdW": -0.66}, "r²SCAN mean Bader charges, e": {"Ta": 1.52, "B": -0.76}}, "values": {"migration barrier, eV": {"r²SCAN": 3.5, "PBEsol": 3.32, "RPBE": 3.42, "optB86b-vdW": 3.32, "HSE06": 3.63}, "solution energy, eV": {"r²SCAN": 5.84, "PBEsol": 6.01, "RPBE": 5.73, "optB86b-vdW": 5.82}, "highest saddle over the guest's own element, eV": {"r²SCAN": 9.34, "PBEsol": 9.33, "RPBE": 9.15, "optB86b-vdW": 9.13}, "directions": "That barrier is for travel in all three dimensions.", "with the guest never resting on a host atom's site": {"lowest such form over the lowest of all, eV": {"r²SCAN": 3.18, "PBEsol": 3.06, "RPBE": 3.13, "optB86b-vdW": 3.05}, "migration barrier from that form, eV": {"r²SCAN": 0.32, "PBEsol": 0.26, "RPBE": 0.28, "optB86b-vdW": 0.27}}, "agreement": "r²SCAN, PBEsol, RPBE and optB86b-vdW put the migration barrier from 3.32 to 3.50 eV, a spread of 5% of r²SCAN's value."}, "rates": {"about": "Each is log₁₀ of a rate in s⁻¹, as ν exp(−E/kT) with that functional's energy. ν is 4.7 THz, the frequency in a sine-shaped well of the limiting hop's r²SCAN height, length and mass. That leaves out the entropy and the number of equivalent hops, which can add two or more decades, and an error of 0.1 eV is 0.75 decades at 400 °C.", "one interstitial's passages over the highest saddle": {"100 °C": {"r²SCAN": -34.6, "PBEsol": -32.2, "RPBE": -33.5, "optB86b-vdW": -32.1}, "400 °C": {"r²SCAN": -13.5, "PBEsol": -12.2, "RPBE": -12.9, "optB86b-vdW": -12.2}, "800 °C": {"r²SCAN": -3.8, "PBEsol": -2.9, "RPBE": -3.4, "optB86b-vdW": -2.9}}}, "the lowest form, in r²SCAN": {"form": "The guest is on a site of B, 0.06 Å from its centre. Empty or shared site: B (1.7 Å from the guest). An atom of B (2.0 Å from the guest) lies off the sites, 1.54 Å from an atom of B. An atom of B (2.0 Å from the guest) lies off the sites, 1.54 Å from an atom of B.", "guest's nearest atoms' distances, Å": {"B": [1.94, 1.94, 2.0, 2.0]}, "guest's moment, μB": 0.0, "relaxation volume, Å³": 18.7, "atoms around the guest (x y z from it, Å)": "B 1.66 1.01 0.00; B -1.66 1.01 0.00; B 0.00 -1.84 0.77; B 0.00 -1.84 -0.77; Ta 0.00 1.90 -1.72; Ta 0.00 1.90 1.72; Ta 1.63 -0.83 1.85; Ta 1.63 -0.83 -1.85; Ta -1.63 -0.83 1.85; Ta -1.63 -0.83 -1.85; B -1.41 -2.57 0.00; B 1.41 -2.57 0.00; B 3.10 0.05 0.00; B -3.10 0.05 0.00; B 1.56 2.74 0.00; B -1.56 2.74 0.00; B 0.00 0.07 -3.34; B 0.00 0.07 3.34; B 3.03 -1.72 0.00; B -3.03 -1.72 0.00"}, "the highest saddle, in r²SCAN": {"on a hop in which": "the guest moves 1.03 Å", "guest's nearest atoms' distances, Å": {"B": [1.87, 1.97, 2.07, 2.25], "Ta": [2.17, 2.18, 2.39]}, "guest's Bader charge, e": -0.27, "guest's Bader volume, Å³": 9.2, "guest's moment, μB": 0.0, "relaxation volume, Å³": 19.5, "atoms around the guest (x y z from it, Å)": "B 0.36 -0.21 1.82; B 0.37 -0.22 -1.92; B -1.18 0.68 1.56; Ta -1.56 -1.49 -0.25; Ta 0.49 2.10 -0.25; B -1.16 0.67 -1.81; Ta 2.05 -1.19 -0.25; B 1.89 0.71 1.50; B 0.33 -1.99 1.50; B 1.92 0.73 -1.87; B 0.33 -2.04 -1.87; Ta -2.69 1.55 -0.15; B -2.74 -0.23 1.51; B -1.17 2.48 1.52; B -2.75 -0.22 -1.86; B -1.18 2.50 -1.87; B 1.90 2.49 1.53; B -1.21 -2.89 1.53"}, "path": {"about": "Energies here are r²SCAN's with the quicker settings, over form A, which is the lowest with the final ones. These hops can be repeated without end, and each round advances the guest by 3.3 Å along [0 0 1] on average.", "forms": {"A": {"energy, eV": 0.0, "form": "The guest is on a site of B, 0.06 Å from its centre. Empty or shared site: B (1.7 Å from the guest). An atom of B (2.0 Å from the guest) lies off the sites, 1.54 Å from an atom of B. An atom of B (2.0 Å from the guest) lies off the sites, 1.54 Å from an atom of B."}, "B": {"energy, eV": 0.6, "form": "The guest is on a site of B, 0.12 Å from its centre. An atom of B (2.0 Å from the guest) lies off the sites, 1.63 Å from an atom of B."}, "C": {"energy, eV": 0.72, "form": "The guest is on a site of B, 0.09 Å from its centre. An atom of B (2.0 Å from the guest) lies off the sites, 1.6 Å from an atom of B."}, "D": {"energy, eV": 0.6, "form": "The guest is on a site of B, 0.05 Å from its centre. An atom of B (2.3 Å from the guest) lies off the sites, 1.57 Å from an atom of B."}, "E": {"energy, eV": 3.18, "form": "The guest lies off the sites, 1.13 Å from the nearest."}, "F": {"energy, eV": 3.37, "form": "The guest lies off the sites, 1.54 Å from the nearest."}}, "hops": [{"from": "A", "to": "B", "in which": "an atom of B moves 0.73 Å and an atom of B moves 0.64 Å", "top, eV": 0.7}, {"from": "B", "to": "C", "in which": "an atom of B moves 1.4 Å", "top, eV": 0.96}, {"from": "C", "to": "D", "in which": "an atom of B moves 0.44 Å and an atom of B moves 0.38 Å", "top, eV": 0.74}, {"from": "D", "to": "E", "in which": "an atom of B moves 1.74 Å and the guest moves 1.17 Å", "top, eV": 3.46}, {"from": "E", "to": "F", "in which": "the guest moves 1.03 Å", "top, eV": 3.5}, {"from": "F", "to": "E", "in which": "the guest moves 1.03 Å", "top, eV": 3.5}, {"from": "E", "to": "D", "in which": "an atom of B moves 1.74 Å and the guest moves 1.17 Å", "top, eV": 3.46}, {"from": "D", "to": "C", "in which": "an atom of B moves 0.44 Å and an atom of B moves 0.38 Å", "top, eV": 0.74}, {"from": "C", "to": "B", "in which": "an atom of B moves 1.4 Å", "top, eV": 0.96}, {"from": "B", "to": "A", "in which": "an atom of B moves 0.73 Å and an atom of B moves 0.64 Å", "top, eV": 0.7}]}, "notes_on_the_results": {"doubts": ["In r²SCAN this ideal crystal would gain by forming vacancies at any chemical potentials, so a real one probably differs from it, and nothing is given for an equilibrium."]}, "run_times": ["r²SCAN relaxation of the perfect supercell, in our DFT code (192 atoms): 106 s on 16 vCPUs (AMD EPYC).", "r²SCAN single points at the full cutoff, on the fine mesh with a search for lower electronic states, and on the coarse mesh, in our DFT code, 5 runs (192 to 193 atoms): 583 to 1,340 s each on 16 vCPUs (AMD EPYC).", "single points in PBEsol, RPBE, optB86b-vdW, in our DFT code, 2 runs (192 to 193 atoms): 155 to 1,109 s each on 8 vCPUs (AMD EPYC, Intel Xeon).", "relaxations of a reference crystal or molecule in each functional, in our DFT code, 8 runs (1 to 36 atoms): 5 to 37 s each on 8 vCPUs (AMD EPYC).", "a search for forms and paths with the learned potential PET-OMat-S 1.0, which only proposes structures (193 atoms): 1,528 s on 8 vCPUs (Intel Xeon).", "a stretch of the search for the lowest path, which is many r²SCAN relaxations and elastic bands, in our DFT code, 25 runs (193 atoms): 9 to 8,307 s each on 16 vCPUs (AMD EPYC, AMD EPYC 9755, Intel Xeon, Intel Xeon Platinum 8259CL).", "a search for forms and paths with the learned potential PET-MAD-S 1.6, which only proposes structures (193 atoms): 7,097 s on 8 vCPUs (AMD EPYC).", "single points in HSE06, in our DFT code (193 atoms): 83 s on one H100."]}